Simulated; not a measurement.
{"formula": "Cs3Cu2Cl7", "space_group": "Ccce", "property": "band gap", "method": {"name": "HSE06, without phonons or spin–orbit coupling", "program": "dft", "known_error": "In our tests on 44 magnetic insulators of 3d metals, HSE06 missed the measured gap, mostly an edge of absorption, by 0.7 eV on average, and was usually too wide."}, "notes": ["Excitations within a partly filled d shell can absorb light far below this gap.", "Coordinates of k are in the reciprocal axes of the conventional cell.", "The remaining notes are on the crystal's structure and ground state.", "r²SCAN+rVV10 can choose the wrong magnetic order, or give one to a crystal that really has none."], "structure": {"origin_choice": 2, "cell": {"a": 7.273, "b": 25.672, "c": 7.273}, "sites": [["Cs", "4a", 0, 0.25, 0.25], ["Cs", "8f", 0, 0.0693, 0.25], ["Cu", "8f", 0, 0.6566, 0.25], ["Cl", "4b", 0, 0.25, 0.75], ["Cl", "8f", 0, 0.5654, 0.25], ["Cl", "16i", 0.2177, 0.1584, 0.5323]], "relaxed_in": "r²SCAN+rVV10", "starting_structure": "a guess, made by putting other elements into another crystal's structure, and relaxing or resizing it with learned potentials"}, "values": {"band_gap_eV": 2.6, "gap_type": "direct", "valence_top_at": "zone-boundary point k = (0, 1, 0)", "conduction_bottom_at": "zone-boundary point k = (0, 1, 0)", "least_direct_gap_eV": 2.6, "sizes_of_the_largest_moments_within_atomic_spheres_μB": {"Cu": 0.64}}, "ground_state": {"method": "r²SCAN+rVV10", "program": "dft", "energy_above_hull_meV_per_atom": 0, "band_gap_eV": 0.87, "magnetic_order": "antiferromagnetic"}, "run_times": {"this_property": ["HSE06 single point with band energies (24 atoms, 15 k-points, bands at 7 k-points, spin-polarised): 2.2 min on 32 vCPUs (Intel Xeon)."]}}